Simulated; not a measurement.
{"series": "Paramagnetic defects on a site of Hf in hafnon, HfSiO₄, at the charge -2", "what_changes": "what is there (a small v is a vacancy)", "about": "These values are gathered from the members' own records, and the series may have further members that aren't given here. A pair of members is compared in the methods that have both. The methods disagree on it if two put it in opposite orders, each by more than any stated margin, and it's otherwise too close to tell if one is within that margin. Signs are counted likewise. A percentage is null where the mean size is within the margin. Agreement between methods doesn't show that they're right.", "quantities": [{"quantity": "the principal hyperfine coupling of ¹⁷⁷Hf, for the shell and along the axis where it's largest in HSE06, in MHz", "methods_and_checks": ["These are calculated by DFT in VASP, in HSE06, a dielectric-dependent PBE0, r²SCAN and PBEsol, all at HSE06's static structure, with no spin–orbit coupling. Even in the hybrids, a small isotropic part can be off by tens of per cent or more for that reason, as each record's tests on radicals show. Each cell has one k-point. For the same spin density a coupling goes as 1/S. Against measured couplings, HSE06's median error in size was 7% for nuclei other than transition-metal guests' own, which passed our check, and 39% for those, which missed it: d³ and d⁵ ions were too small, and the d⁷ and d⁸ ions of Co, Ni and Cu too large."], "members": [{"member": "Co_Hf, S = 3/2", "HSE06": -0.86, "DD-PBE0": -0.84, "r²SCAN": -1.14, "PBEsol": -1.22}, {"member": "Cu_Hf, S = 1/2", "note": "the PAW file's error in its metal's a is large", "HSE06": -1.27, "DD-PBE0": -1.24, "r²SCAN": -1.78, "PBEsol": -1.81}, {"member": "Ni_Hf, S = 1", "note": "the PAW file's error in its metal's a is large", "HSE06": -1.28, "DD-PBE0": -1.25, "r²SCAN": -1.62, "PBEsol": -1.88}, {"member": "Sb_Hf, S = 1/2", "note": "never the lowest charge", "HSE06": -5.54, "DD-PBE0": -5.35, "r²SCAN": -7.37, "PBEsol": -6.54}, {"member": "Ti_Hf, S = 1", "note": "the PAW file's error in its metal's a is large", "HSE06": 4.98, "DD-PBE0": 4.91, "r²SCAN": 4.9, "PBEsol": 6.33}, {"member": "V_Hf, S = 3/2", "HSE06": 2.14, "DD-PBE0": 2.11, "r²SCAN": 1.95, "PBEsol": 2.92}], "agreement": {"margin": 1.0, "all methods": {"on_each_member's_sign": {"agree": 5, "disagree": 0, "too_close_to_tell": 1}, "on_each_pair's_order": {"agree": 12, "disagree": 0, "too_close_to_tell": 3}}, "DD-PBE0 against HSE06": {"on_each_member's_sign": {"agree": 5, "disagree": 0, "too_close_to_tell": 1}, "on_each_pair's_order": {"agree": 12, "disagree": 0, "too_close_to_tell": 3}, "mean_difference": 0.0283, "mean_absolute_difference_as_percent_of_the_mean_size": 2.3, "mean_absolute_difference_in_changes_between_members_as_percent_of_their_mean_size": 2.4}, "r²SCAN against HSE06": {"on_each_member's_sign": {"agree": 5, "disagree": 0, "too_close_to_tell": 1}, "on_each_pair's_order": {"agree": 12, "disagree": 0, "too_close_to_tell": 3}, "mean_difference": -0.538, "mean_absolute_difference_as_percent_of_the_mean_size": 20.1, "mean_absolute_difference_in_changes_between_members_as_percent_of_their_mean_size": 15.4}, "PBEsol against HSE06": {"on_each_member's_sign": {"agree": 5, "disagree": 0, "too_close_to_tell": 1}, "on_each_pair's_order": {"agree": 12, "disagree": 0, "too_close_to_tell": 3}, "mean_difference": -0.0617, "mean_absolute_difference_as_percent_of_the_mean_size": 28.8, "mean_absolute_difference_in_changes_between_members_as_percent_of_their_mean_size": 25.4}}}, {"quantity": "the principal hyperfine coupling of ¹⁷O, for the shell and along the axis where it's largest in HSE06, in MHz", "methods_and_checks": ["These are calculated by DFT in VASP, in HSE06, a dielectric-dependent PBE0, r²SCAN and PBEsol, all at HSE06's static structure, with no spin–orbit coupling. Even in the hybrids, a small isotropic part can be off by tens of per cent or more for that reason, as each record's tests on radicals show. Each cell has one k-point. For the same spin density a coupling goes as 1/S. Against measured couplings, HSE06's median error in size was 7% for nuclei other than transition-metal guests' own, which passed our check, and 39% for those, which missed it: d³ and d⁵ ions were too small, and the d⁷ and d⁸ ions of Co, Ni and Cu too large."], "members": [{"member": "Co_Hf, S = 3/2", "HSE06": -20.8, "DD-PBE0": -20.5, "r²SCAN": -22.9, "PBEsol": -24.7}, {"member": "Cu_Hf, S = 1/2", "note": "the PAW file's error in its metal's a is large", "HSE06": -59.1, "DD-PBE0": -57.9, "r²SCAN": -71.6, "PBEsol": -73.8}, {"member": "Fe_Hf, S = 2", "HSE06": -13.8, "DD-PBE0": -13.7, "r²SCAN": -15.3, "PBEsol": -16.2}, {"member": "Mn_Hf, S = 5/2", "HSE06": -10.7, "DD-PBE0": -10.6, "r²SCAN": -12.1, "PBEsol": -11.8}, {"member": "Ni_Hf, S = 1", "note": "the PAW file's error in its metal's a is large", "HSE06": -29.9, "DD-PBE0": -29.6, "r²SCAN": -32.7, "PBEsol": -36.3}, {"member": "Sb_Hf, S = 1/2", "note": "never the lowest charge", "HSE06": -110.0, "DD-PBE0": -111.0, "r²SCAN": -113.0, "PBEsol": -104.0}, {"member": "Ti_Hf, S = 1", "note": "the PAW file's error in its metal's a is large", "HSE06": -18.3, "DD-PBE0": -18.3, "r²SCAN": -20.3, "PBEsol": -19.9}, {"member": "V_Hf, S = 3/2", "HSE06": -7.64, "DD-PBE0": -7.61, "r²SCAN": -8.72, "PBEsol": -8.96}], "agreement": {"margin": 1.0, "all methods": {"on_each_member's_sign": {"agree": 8, "disagree": 0}, "on_each_pair's_order": {"agree": 28, "disagree": 0}}, "DD-PBE0 against HSE06": {"on_each_member's_sign": {"agree": 8, "disagree": 0}, "on_each_pair's_order": {"agree": 28, "disagree": 0}, "mean_difference": 0.129, "mean_absolute_difference_as_percent_of_the_mean_size": 1.1, "mean_absolute_difference_in_changes_between_members_as_percent_of_their_mean_size": 1.8}, "r²SCAN against HSE06": {"on_each_member's_sign": {"agree": 8, "disagree": 0}, "on_each_pair's_order": {"agree": 28, "disagree": 0}, "mean_difference": -3.3, "mean_absolute_difference_as_percent_of_the_mean_size": 9.8, "mean_absolute_difference_in_changes_between_members_as_percent_of_their_mean_size": 9.1}, "PBEsol against HSE06": {"on_each_member's_sign": {"agree": 8, "disagree": 0}, "on_each_pair's_order": {"agree": 28, "disagree": 0}, "mean_difference": -3.18, "mean_absolute_difference_as_percent_of_the_mean_size": 13.8, "mean_absolute_difference_in_changes_between_members_as_percent_of_their_mean_size": 17.8}}}, {"quantity": "the principal hyperfine coupling of ²⁹Si, for the shell and along the axis where it's largest in HSE06, in MHz", "methods_and_checks": ["These are calculated by DFT in VASP, in HSE06, a dielectric-dependent PBE0, r²SCAN and PBEsol, all at HSE06's static structure, with no spin–orbit coupling. Even in the hybrids, a small isotropic part can be off by tens of per cent or more for that reason, as each record's tests on radicals show. Each cell has one k-point. For the same spin density a coupling goes as 1/S. Against measured couplings, HSE06's median error in size was 7% for nuclei other than transition-metal guests' own, which passed our check, and 39% for those, which missed it: d³ and d⁵ ions were too small, and the d⁷ and d⁸ ions of Co, Ni and Cu too large."], "members": [{"member": "Co_Hf, S = 3/2", "HSE06": -4.08, "DD-PBE0": -4.01, "r²SCAN": -4.52, "PBEsol": -5.42}, {"member": "Cu_Hf, S = 1/2", "note": "the PAW file's error in its metal's a is large", "HSE06": -10.9, "DD-PBE0": -10.7, "r²SCAN": -12.8, "PBEsol": -14.0}, {"member": "Fe_Hf, S = 2", "HSE06": -3.41, "DD-PBE0": -3.36, "r²SCAN": -3.79, "PBEsol": -4.5}, {"member": "Mn_Hf, S = 5/2", "HSE06": -3.03, "DD-PBE0": -2.98, "r²SCAN": -3.38, "PBEsol": -3.89}, {"member": "Ni_Hf, S = 1", "note": "the PAW file's error in its metal's a is large", "HSE06": -4.05, "DD-PBE0": -3.96, "r²SCAN": -4.52, "PBEsol": -5.58}, {"member": "Sb_Hf, S = 1/2", "note": "never the lowest charge", "HSE06": 4.57, "DD-PBE0": 5.43, "r²SCAN": 1.79, "PBEsol": -4.71}, {"member": "Ti_Hf, S = 1", "note": "the PAW file's error in its metal's a is large", "HSE06": -4.27, "DD-PBE0": -4.19, "r²SCAN": -4.94, "PBEsol": -5.15}, {"member": "V_Hf, S = 3/2", "HSE06": -6.2, "DD-PBE0": -6.07, "r²SCAN": -7.31, "PBEsol": -8.39}], "agreement": {"margin": 1.0, "all methods": {"on_each_member's_sign": {"agree": 7, "disagree": 1}, "on_each_pair's_order": {"agree": 15, "disagree": 0, "too_close_to_tell": 13}}, "DD-PBE0 against HSE06": {"on_each_member's_sign": {"agree": 8, "disagree": 0}, "on_each_pair's_order": {"agree": 20, "disagree": 0, "too_close_to_tell": 8}, "mean_difference": 0.191, "mean_absolute_difference_as_percent_of_the_mean_size": 3.8, "mean_absolute_difference_in_changes_between_members_as_percent_of_their_mean_size": 5.2}, "r²SCAN against HSE06": {"on_each_member's_sign": {"agree": 8, "disagree": 0}, "on_each_pair's_order": {"agree": 21, "disagree": 0, "too_close_to_tell": 7}, "mean_difference": -1.01, "mean_absolute_difference_as_percent_of_the_mean_size": 20.0, "mean_absolute_difference_in_changes_between_members_as_percent_of_their_mean_size": 21.2}, "PBEsol against HSE06": {"on_each_member's_sign": {"agree": 7, "disagree": 1}, "on_each_pair's_order": {"agree": 16, "disagree": 0, "too_close_to_tell": 12}, "mean_difference": -2.53, "mean_absolute_difference_as_percent_of_the_mean_size": 50.0, "mean_absolute_difference_in_changes_between_members_as_percent_of_their_mean_size": 58.0}}}]}